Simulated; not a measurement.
{"series": "180° walls in monolayers of SnS's type, with X and S", "what_changes": "the element X", "about": "These values are gathered from the members' own records, and the series may have further members that aren't given here. A pair of members is compared in the methods that have both. The methods disagree on it if two put it in opposite orders, each by more than any stated margin, and it's otherwise too close to tell if one is within that margin. Signs are counted likewise. A percentage is null where the mean size is within the margin. Agreement between methods doesn't show that they're right.", "quantities": [{"quantity": "the lower wall's energy in the wider stripes, in meV/Å", "methods_and_checks": ["Plane-wave PAW DFT in VASP, for free-standing layers with static nuclei, each in its method's own structure. Each layer's type of structure is assumed, and it may never have been made in that form. These walls weren't checked against measurements."], "members": [{"member": "GeS", "r²SCAN+rVV10": 175.36, "PBEsol": 62.64, "LDA": 57.01}, {"member": "SiS", "r²SCAN+rVV10": 196.69, "PBEsol": 193.18, "LDA": 212.11}, {"member": "SnS", "note": "Its own record lists a doubt.", "r²SCAN+rVV10": 57.92}], "agreement": {"margin": 0.1, "all methods": {"on_each_member's_sign": {"agree": 2, "disagree": 0}, "on_each_pair's_order": {"agree": 1, "disagree": 0}}, "PBEsol against r²SCAN+rVV10": {"on_each_member's_sign": {"agree": 2, "disagree": 0}, "on_each_pair's_order": {"agree": 1, "disagree": 0}, "mean_difference": -58.1, "mean_absolute_difference_as_percent_of_the_mean_size": 31.2, "mean_absolute_difference_in_changes_between_members_as_percent_of_their_mean_size": 512.0}, "LDA against r²SCAN+rVV10": {"on_each_member's_sign": {"agree": 2, "disagree": 0}, "on_each_pair's_order": {"agree": 1, "disagree": 0}, "mean_difference": -51.5, "mean_absolute_difference_as_percent_of_the_mean_size": 36.0, "mean_absolute_difference_in_changes_between_members_as_percent_of_their_mean_size": 627.1}}}]}